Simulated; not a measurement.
{"formula": "Fr2ReCl6", "space_group": "Fm-3m", "property": "orbital make-up of the electronic states", "method": {"name": "r²SCAN+rVV10, with Löwdin's projections of the states", "program": "our DFT code", "known_error": "In our tests on 61 crystals, our DFT code and VASP agreed within 0.05 eV on a centre and 1 point on a share nine times in ten, but another choice of orbitals often changes a share by 10 to 60% of itself, and typically moves a centre by 0.1 eV, or by 0.3 for an early metal's d and 0.7 for a metal's p."}, "notes": ["Our DFT code projects the states on free atoms' orbitals, made orthogonal by Löwdin's method, and our own script averages over energy, so counts and shares are approximate.", "A shell's centre is the mean energy of the middle 80% of its filled states, over all its element's atoms, and its marks are the means around their 10% and 90% points. Its count includes its share of the bonds, so a formally empty shell has one too.", "Energies are from the valence-band top, and states are counted down to −12 eV, or −17 for Cl 3p. A shell may have gaps between its marks, so its centre is a mean and needn't be a level. Weight in a distant band can pull a mark far out, and the centre too.", "The shares of the highest filled and the lowest empty state are means over any states that are degenerate with them. Those within 0.3 eV can differ, since a flatter band nearby can outweigh that state.", "The rest of the states lies in shells that aren't named, such as most elements' outer s, or in no orbital, as between the atoms. Most metals' empty p shells aren't projected on, so their neighbours' counts and shares take in part of that weight.", "These states are calculated without spin–orbit coupling, which would split Re 5d.", "The remaining notes are on the crystal's structure and ground state.", "Nearly all the compounds of Fr from which the hull is built are copies of like elements' compounds, so a missing competing phase is likelier than usual.", "Without a U, the gap in r²SCAN+rVV10 of a compound with moments on an open d shell can be several times too narrow.", "With spin–orbit coupling a gap in r²SCAN+rVV10 is usually too narrow, so it needn't be nearer the real one than the gap without.", "The magnetic orders were compared without spin–orbit coupling, which is strong on Re, and can change which is lowest.", "r²SCAN+rVV10 can choose the wrong magnetic order, or give one to a crystal that really has none."], "structure": {"cell": {"a": 10.328}, "sites": [["Fr", "8c", 0.25, 0.25, 0.25], ["Re", "4a", 0, 0, 0], ["Cl", "24e", 0.2295, 0, 0]], "relaxed_in": "r²SCAN+rVV10", "starting_structure": "a guess, made by putting other elements into another crystal's structure, with its cell estimated from like compounds, by learned potentials and a fit to DFT's volumes"}, "values": {"filled_shells": {"Re 5d": {"electrons_per_atom": 4.9, "centre_eV": -2.94, "lower_mark_eV": -4.8, "upper_mark_eV": -0.1}, "Cl 3p": {"electrons_per_atom": 5.5, "centre_eV": -2.67, "lower_mark_eV": -4.8, "upper_mark_eV": -1.4}}, "shares_within_0.3_eV_of_the_valence_band_top_percent": {"Re 5d": 55, "Cl 3p": 41, "the rest": 3}, "shares_within_0.3_eV_of_the_conduction_band_bottom_percent": {"Re 5d": 76, "Cl 3p": 20, "the rest": 4}, "shares_of_the_highest_filled_state_percent": {"Re 5d": 54, "Cl 3p": 44, "the rest": 1}, "shares_of_the_lowest_empty_state_percent": {"Re 5d": 76, "Cl 3p": 17, "the rest": 7}}, "ground_state": {"method": "r²SCAN+rVV10", "program": "our DFT code", "energy_above_hull_meV_per_atom": 0, "magnetic_order": "antiferromagnetic"}, "run_times": {"this_property": ["Our DFT code, r²SCAN+rVV10 single point with density of states (18 atoms, 48 k-points, 384-point k-mesh for the density of states, spin-polarised): 55 s on 16 vCPUs (Intel Xeon)."]}}